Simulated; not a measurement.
{"series": "The 180° wall on (100), with the tetragonal pattern kept and the polar layers in register, moving so that each oxygen stays within its own tetrahedron of cations, in HfO₂, on its own relaxed lattice, with a defect at (0.25, 0.25, 0.25) of the non-polar parent's cell, in a supercell of 192 sites", "what_changes": "the defect", "about": "These values are gathered from the members' own records, and the series may have further members that aren't given here. A pair of members is compared in the methods that have both. The methods disagree on it if two put it in opposite orders, each by more than any stated margin, and it's otherwise too close to tell if one is within that margin. Signs are counted likewise. A percentage is null where the mean size is within the margin. Agreement between methods doesn't show that they're right.", "quantities": [{"quantity": "the defect's binding energy to the wall, in eV", "methods_and_checks": ["Plane-wave PAW DFT at 0 K in the DFT code. The structures are r²SCAN+rVV10's, and the other methods are single points on those, scaled to their own lattices. No measured binding energy was found. In cells of 1.5 to 2.25 times the area, those of 54 cases in wurtzites changed on average by 7% of their mean size (one more took another form), three in PbTiO₃ by 27% and nine in HfO₂ by 23%."], "members": [{"member": "N in place of O, with a charge of −1", "note": "A free wall's step shifts one domain by 0.7 Å against the other. The fixed cell hinders that, which favours places midway through a step. The clean barrier in this cell is 12% below that of the same wall in its narrowest cell, for equal areas.", "r²SCAN+rVV10": 0.103, "r²SCAN": 0.093, "PBEsol": 0.089, "LDA": 0.099, "HSE06": 0.085}, {"member": "a vacancy of O, neutral", "note": "A free wall's step shifts one domain by 0.7 Å against the other. The fixed cell hinders that, which favours places midway through a step. The clean barrier in this cell is 12% below that of the same wall in its narrowest cell, for equal areas.", "r²SCAN+rVV10": 0.045, "r²SCAN": 0.036, "PBEsol": 0.031, "LDA": 0.04, "HSE06": 0.026}, {"member": "a vacancy of O, with a charge of +2", "note": "A free wall's step shifts one domain by 0.7 Å against the other. The fixed cell hinders that, which favours places midway through a step. The clean barrier in this cell is 12% below that of the same wall in its narrowest cell, for equal areas.", "r²SCAN+rVV10": 0.304, "r²SCAN": 0.287, "PBEsol": 0.274, "LDA": 0.293, "HSE06": 0.29}], "agreement": {"margin": 0.02, "all methods": {"on_each_member's_sign": {"agree": 3, "disagree": 0}, "on_each_pair's_order": {"agree": 3, "disagree": 0}}, "r²SCAN against r²SCAN+rVV10": {"on_each_member's_sign": {"agree": 3, "disagree": 0}, "on_each_pair's_order": {"agree": 3, "disagree": 0}, "mean_difference": -0.012, "mean_absolute_difference_as_percent_of_the_mean_size": 8.0, "mean_absolute_difference_in_changes_between_members_as_percent_of_their_mean_size": 3.1}, "PBEsol against r²SCAN+rVV10": {"on_each_member's_sign": {"agree": 3, "disagree": 0}, "on_each_pair's_order": {"agree": 3, "disagree": 0}, "mean_difference": -0.0193, "mean_absolute_difference_as_percent_of_the_mean_size": 12.8, "mean_absolute_difference_in_changes_between_members_as_percent_of_their_mean_size": 6.2}, "LDA against r²SCAN+rVV10": {"on_each_member's_sign": {"agree": 3, "disagree": 0}, "on_each_pair's_order": {"agree": 3, "disagree": 0}, "mean_difference": -0.00667, "mean_absolute_difference_as_percent_of_the_mean_size": 4.4, "mean_absolute_difference_in_changes_between_members_as_percent_of_their_mean_size": 2.7}, "HSE06 against r²SCAN+rVV10": {"on_each_member's_sign": {"agree": 3, "disagree": 0}, "on_each_pair's_order": {"agree": 3, "disagree": 0}, "mean_difference": -0.017, "mean_absolute_difference_as_percent_of_the_mean_size": 11.3, "mean_absolute_difference_in_changes_between_members_as_percent_of_their_mean_size": 1.9}}}, {"quantity": "the barrier of the step through the defect, as the mean of its two directions, less the clean wall's, in eV", "methods_and_checks": ["Plane-wave PAW DFT at 0 K in the DFT code. The structures are r²SCAN+rVV10's, and the other methods are single points on those, scaled to their own lattices. These barriers are for a periodic cell, and none has been checked against a measurement. In AlN eight defects' effects on one changed by 100% of their mean size, on average, in a cell of twice the area."], "members": [{"member": "N in place of O, with a charge of −1", "note": "A free wall's step shifts one domain by 0.7 Å against the other. The fixed cell hinders that, which favours places midway through a step. The clean barrier in this cell is 12% below that of the same wall in its narrowest cell, for equal areas.", "r²SCAN+rVV10": 0.047, "r²SCAN": 0.04, "PBEsol": 0.048, "LDA": 0.057, "HSE06": 0.038}, {"member": "a vacancy of O, neutral", "note": "A free wall's step shifts one domain by 0.7 Å against the other. The fixed cell hinders that, which favours places midway through a step. The clean barrier in this cell is 12% below that of the same wall in its narrowest cell, for equal areas.", "r²SCAN+rVV10": -0.018, "r²SCAN": -0.016, "PBEsol": -0.019, "LDA": -0.027, "HSE06": -0.016}, {"member": "a vacancy of O, with a charge of +2", "note": "A free wall's step shifts one domain by 0.7 Å against the other. The fixed cell hinders that, which favours places midway through a step. The clean barrier in this cell is 12% below that of the same wall in its narrowest cell, for equal areas.", "r²SCAN+rVV10": -0.178, "r²SCAN": -0.156, "PBEsol": -0.183, "LDA": -0.221, "HSE06": -0.167}], "agreement": {"margin": 0.02, "all methods": {"on_each_member's_sign": {"agree": 2, "disagree": 0, "too_close_to_tell": 1}, "on_each_pair's_order": {"agree": 3, "disagree": 0}}, "r²SCAN against r²SCAN+rVV10": {"on_each_member's_sign": {"agree": 2, "disagree": 0, "too_close_to_tell": 1}, "on_each_pair's_order": {"agree": 3, "disagree": 0}, "mean_difference": 0.00567, "mean_absolute_difference_as_percent_of_the_mean_size": 12.8, "mean_absolute_difference_in_changes_between_members_as_percent_of_their_mean_size": 12.9}, "PBEsol against r²SCAN+rVV10": {"on_each_member's_sign": {"agree": 2, "disagree": 0, "too_close_to_tell": 1}, "on_each_pair's_order": {"agree": 3, "disagree": 0}, "mean_difference": -0.00167, "mean_absolute_difference_as_percent_of_the_mean_size": 2.9, "mean_absolute_difference_in_changes_between_members_as_percent_of_their_mean_size": 2.7}, "LDA against r²SCAN+rVV10": {"on_each_member's_sign": {"agree": 2, "disagree": 0, "too_close_to_tell": 1}, "on_each_pair's_order": {"agree": 3, "disagree": 0}, "mean_difference": -0.014, "mean_absolute_difference_as_percent_of_the_mean_size": 25.5, "mean_absolute_difference_in_changes_between_members_as_percent_of_their_mean_size": 23.6}, "HSE06 against r²SCAN+rVV10": {"on_each_member's_sign": {"agree": 2, "disagree": 0, "too_close_to_tell": 1}, "on_each_pair's_order": {"agree": 3, "disagree": 0}, "mean_difference": 0.00133, "mean_absolute_difference_as_percent_of_the_mean_size": 9.1, "mean_absolute_difference_in_changes_between_members_as_percent_of_their_mean_size": 8.9}}}, {"quantity": "the highest climb to pass the defect, in the harder direction, less the clean wall's barrier, in eV", "methods_and_checks": ["Plane-wave PAW DFT at 0 K in the DFT code. The structures are r²SCAN+rVV10's, and the other methods are single points on those, scaled to their own lattices. These barriers are for a periodic cell, and none has been checked against a measurement. In AlN eight defects' effects on one changed by 100% of their mean size, on average, in a cell of twice the area."], "members": [{"member": "N in place of O, with a charge of −1", "note": "A free wall's step shifts one domain by 0.7 Å against the other. The fixed cell hinders that, which favours places midway through a step. The clean barrier in this cell is 12% below that of the same wall in its narrowest cell, for equal areas.", "r²SCAN+rVV10": 0.146, "r²SCAN": 0.138, "PBEsol": 0.131, "LDA": 0.138, "HSE06": 0.127}, {"member": "a vacancy of O, neutral", "note": "A free wall's step shifts one domain by 0.7 Å against the other. The fixed cell hinders that, which favours places midway through a step. The clean barrier in this cell is 12% below that of the same wall in its narrowest cell, for equal areas.", "r²SCAN+rVV10": 0.1, "r²SCAN": 0.09, "PBEsol": 0.087, "LDA": 0.097, "HSE06": 0.075}, {"member": "a vacancy of O, with a charge of +2", "note": "A free wall's step shifts one domain by 0.7 Å against the other. The fixed cell hinders that, which favours places midway through a step. The clean barrier in this cell is 12% below that of the same wall in its narrowest cell, for equal areas.", "r²SCAN+rVV10": 0.321, "r²SCAN": 0.306, "PBEsol": 0.288, "LDA": 0.301, "HSE06": 0.307}], "agreement": {"margin": 0.02, "all methods": {"on_each_member's_sign": {"agree": 3, "disagree": 0}, "on_each_pair's_order": {"agree": 3, "disagree": 0}}, "r²SCAN against r²SCAN+rVV10": {"on_each_member's_sign": {"agree": 3, "disagree": 0}, "on_each_pair's_order": {"agree": 3, "disagree": 0}, "mean_difference": -0.011, "mean_absolute_difference_as_percent_of_the_mean_size": 5.8, "mean_absolute_difference_in_changes_between_members_as_percent_of_their_mean_size": 3.2}, "PBEsol against r²SCAN+rVV10": {"on_each_member's_sign": {"agree": 3, "disagree": 0}, "on_each_pair's_order": {"agree": 3, "disagree": 0}, "mean_difference": -0.0203, "mean_absolute_difference_as_percent_of_the_mean_size": 10.8, "mean_absolute_difference_in_changes_between_members_as_percent_of_their_mean_size": 9.0}, "LDA against r²SCAN+rVV10": {"on_each_member's_sign": {"agree": 3, "disagree": 0}, "on_each_pair's_order": {"agree": 3, "disagree": 0}, "mean_difference": -0.0103, "mean_absolute_difference_as_percent_of_the_mean_size": 5.5, "mean_absolute_difference_in_changes_between_members_as_percent_of_their_mean_size": 7.7}, "HSE06 against r²SCAN+rVV10": {"on_each_member's_sign": {"agree": 3, "disagree": 0}, "on_each_pair's_order": {"agree": 3, "disagree": 0}, "mean_difference": -0.0193, "mean_absolute_difference_as_percent_of_the_mean_size": 10.2, "mean_absolute_difference_in_changes_between_members_as_percent_of_their_mean_size": 5.0}}}]}